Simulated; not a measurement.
{"formula": "Ba10YBi9O30", "space_group": "P-1", "property": "band gap", "method": {"name": "HSE06, without phonons or spin–orbit coupling, but for the values that name the coupling", "program": "dft", "known_error": "In our tests on 150 semiconductors to which it gave 1 to 4 eV, HSE06 missed the measured gap by 0.3 eV on average, and was up to about 1 eV too narrow in ionic ones."}, "notes": ["Whether the gap is direct is left open, since the calculated cell is nearly 5 copies of a smaller one, whose bands it folds together.", "The change that spin–orbit coupling makes to the gap is from HSE06 made self-consistent with it.", "In our tests on 16 gaps under 4 eV, HSE06 with the coupling was 0.2 eV narrower than measured on average, and it can be 1 eV narrower in an ionic crystal."], "structure": {"cell": {"a": 8.71, "b": 10.611, "c": 10.623, "alpha": 80.24, "beta": 66.13, "gamma": 66.17}, "sites": [["Ba", "2i", 0.0464, 0.301, 0.1007], ["Ba", "2i", 0.156, 0.8988, 0.2963], ["Ba", "2i", 0.2449, 0.5018, 0.5019], ["Ba", "2i", 0.3521, 0.0993, 0.6995], ["Ba", "2i", 0.4435, 0.7047, 0.9019], ["Y", "1a", 0, 0, 0], ["Bi", "1d", 0.5, 0, 0], ["Bi", "2i", 0.0998, 0.6023, 0.1987], ["Bi", "2i", 0.2, 0.2003, 0.3996], ["Bi", "2i", 0.2979, 0.8016, 0.6024], ["Bi", "2i", 0.4009, 0.4004, 0.7994], ["O", "2i", 0.0004, 0.8079, 0.1284], ["O", "2i", 0.036, 0.3327, 0.5931], ["O", "2i", 0.0679, 0.7672, 0.6165], ["O", "2i", 0.1323, 0.4287, 0.7868], ["O", "2i", 0.1615, 0.8702, 0.8094], ["O", "2i", 0.1941, 0.0059, 0.532], ["O", "2i", 0.2039, 0.3955, 0.2683], ["O", "2i", 0.2346, 0.535, 0.9918], ["O", "2i", 0.2634, 0.9742, 0.012], ["O", "2i", 0.3313, 0.6326, 0.1864], ["O", "2i", 0.3655, 0.0662, 0.207], ["O", "2i", 0.4008, 0.2058, 0.9318], ["O", "2i", 0.404, 0.5959, 0.67], ["O", "2i", 0.4344, 0.7337, 0.394], ["O", "2i", 0.4697, 0.1671, 0.4128]], "relaxed_in": "r²SCAN", "starting_structure": "a guess, made by putting other elements into another crystal's structure, and relaxing or resizing it with learned potentials"}, "values": {"band_gap_eV": 1.1, "gap_type": null, "least_direct_gap_eV": null, "band_gap_with_spin_orbit_eV": 1.0}, "ground_state": {"method": "r²SCAN", "program": "dft", "energy_above_hull_meV_per_atom": 0, "band_gap_eV": 0.7, "band_gap_with_spin_orbit_eV": 0.62, "magnetic_order": "none"}, "run_times": {"this_property": ["HSE06 single point with band energies, 2 runs (50 atoms): 53 s (8 k-points, bands at 2 k-points) and 99 s (12 k-points, bands at 10 k-points) on 32 vCPUs (AMD EPYC).", "HSE06+SOC single point with band energies (50 atoms, 8 k-points, bands at 2 k-points): 5.8 min on 32 vCPUs (AMD EPYC).", "Together these used 4.4 vCPU-hours."]}}